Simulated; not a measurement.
{"title": "Ta dissolved in ordered TiAlN₂", "series": ["Guests in ordered TiAlN₂, between the sites", "Guests in ordered TiAlN₂, on the Al site", "Guests in ordered TiAlN₂, on the Ti site", "Ta in conducting nitrides, between the sites", "Ta in conducting nitrides, on a metal's site"], "method": "Plane-wave PAW DFT in our DFT code, in a neutral periodic cell of the ideal crystal, of fixed size, at 0 K, with no zero-point energy or spin–orbit coupling. The learned potential PET-OMat-S 1.0 proposed starting structures, and gives none of the values. r²SCAN relaxed them with quicker settings: a 2×2×2 k-mesh, a smearing of 0.2 eV, coarser grids, larger cores for a host's late metals, and plane waves that fade out around 390 eV. r²SCAN's energies are single points at those structures, on a 6×6×6 mesh (interpolated from a coarser one) with that cutoff at 510 eV and a search for lower electronic and magnetic states, and are extrapolated from a smearing of 0.1 eV to none. PBEsol, RPBE and optB86b-vdW gave single points on the coarse mesh, with spin only where r²SCAN has moments and with those structures stretched to each one's own lattice, and take r²SCAN's correction for the mesh. Tantalum has 13 valence electrons.", "definitions": "A solution energy is that of putting one guest atom in the crystal, and is positive where that costs energy. The guest comes from body-centred cubic Ta. A removed host atom joins its own pure element (hexagonal close-packed Ti; face-centred cubic Al; N₂ gas), so energies for different sites aren't for one equilibrium. A relaxation volume is by how much the defect would swell the crystal at a fixed shape (which the bulk modulus also assumes), from the cell's pressure. The strain energy is roughly what that swelling would take off the solution energy, and hasn't been taken off.", "known_errors": "These solution energies haven't been checked against measurements. In tests, a final mesh 1.6 times as dense moved 9 solution energies by 0.03 eV on average (0.9% of their size, and 0.06 eV at most). Cells of twice the size moved 15 solution energies by 0.05 eV on average (1.4% of their size, and 0.19 eV at most). VASP in our DFT code's place moved 9 solution energies by 0.01 eV on average (0.3% of their size, and 0.03 eV at most).", "host": {"name": "ordered TiAlN₂", "structure": "rock salt with its two metals in the γ-LiFeO₂ order, as a model of the random alloy", "space_group": "I4_1/amd (141)", "r²SCAN lattice constants, Å": [4.155, 4.155, 8.316], "r²SCAN bulk modulus, GPa": 278, "supercell": "128 sites, at least 11.75 Å from their images", "formation energy, eV per atom": {"r²SCAN": -1.56, "PBEsol": -1.51, "RPBE": -1.14, "optB86b-vdW": -1.54}, "r²SCAN mean Bader charges, e": {"Ti": 1.85, "Al": 2.54, "N": -2.19}}, "sites": {"on the Ti site": {"solution energy, eV": {"against pure Ti": {"r²SCAN": 1.85, "PBEsol": 1.62, "RPBE": 1.59, "optB86b-vdW": 1.69}}, "agreement": "r²SCAN, PBEsol, RPBE and optB86b-vdW put it from 1.59 to 1.85 eV, a spread of 14% of r²SCAN's value.", "in r²SCAN": {"guest's nearest atoms' distances, Å": {"N": [2.1, 2.1, 2.1, 2.1, 2.19, 2.2]}, "guest's Bader charge, e": 2.15, "guest's Bader volume, Å³": 10.2, "guest's moment, μB": 0.0, "relaxation volume, Å³": 3.1, "those distances in the perfect crystal, Å": {"N": [2.08, 2.08, 2.08, 2.08, 2.18, 2.18]}, "guest's distance from the site, Å": 0.0, "largest move of a host atom, Å": 0.05, "strain energy of the fixed cell, eV": 0.01, "atoms around the guest (x y z from it, Å)": "N 0.00 -2.10 -0.11; N -2.10 0.00 0.12; N 0.00 2.10 -0.11; N 2.10 0.00 0.12; N 0.00 0.00 -2.19; N 0.00 0.00 2.20; Ti -2.07 0.00 -2.06; Ti 2.07 0.00 -2.06; Ti 0.00 -2.07 2.07; Ti 0.00 2.07 2.07; Al 0.00 -2.11 -2.10; Al 0.00 2.11 -2.10; Al -2.11 0.00 2.10; Al 2.11 0.00 2.10; Al -2.11 -2.11 0.00; Al -2.11 2.11 0.00; Al 2.11 -2.11 0.00; Al 2.11 2.11 0.00"}}, "on the Al site": {"solution energy, eV": {"against pure Al": {"r²SCAN": 0.0, "PBEsol": -0.34, "RPBE": -0.19, "optB86b-vdW": -0.19}}, "agreement": "r²SCAN, PBEsol, RPBE and optB86b-vdW put it from -0.34 to 0.00 eV.", "in r²SCAN": {"guest's nearest atoms' distances, Å": {"N": [2.1, 2.1, 2.18, 2.18, 2.18, 2.18]}, "guest's Bader charge, e": 1.96, "guest's Bader volume, Å³": 10.6, "guest's moment, μB": 0.0, "relaxation volume, Å³": 4.8, "those distances in the perfect crystal, Å": {"N": [1.98, 1.98, 2.08, 2.08, 2.08, 2.08]}, "guest's distance from the site, Å": 0.0, "largest move of a host atom, Å": 0.12, "strain energy of the fixed cell, eV": 0.02, "atoms around the guest (x y z from it, Å)": "N 0.00 0.00 2.10; N 0.00 0.00 -2.10; N 0.00 2.18 0.13; N 2.18 0.00 -0.13; N -2.18 0.00 -0.13; N 0.00 -2.18 0.13; Ti 2.05 -2.05 0.00; Ti -2.05 -2.05 0.00; Ti 2.05 2.05 0.00; Ti -2.05 2.05 0.00; Ti 2.05 0.00 2.05; Ti -2.05 0.00 2.05; Ti 0.00 -2.06 -2.06; Ti 0.00 2.06 -2.06; Al 0.00 2.14 2.11; Al 2.13 0.00 -2.12; Al 0.00 -2.14 2.11; Al -2.13 0.00 -2.12"}}, "added, as an interstitial": {"solution energy, eV": {"r²SCAN": 9.04, "PBEsol": 8.35, "RPBE": 8.14, "optB86b-vdW": 8.32}, "agreement": "r²SCAN, PBEsol, RPBE and optB86b-vdW put it from 8.14 to 9.04 eV, a spread of 10% of r²SCAN's value.", "in r²SCAN": {"form": "The guest is on a site of Al, 0.02 Å from its centre. An atom of Al (4.6 Å from the guest) lies off the sites, 1.78 Å from an atom of N.", "guest's nearest atoms' distances, Å": {"N": [2.1, 2.12, 2.17, 2.19, 2.19, 2.21], "Ti": [2.61]}, "guest's Bader charge, e": 1.85, "guest's Bader volume, Å³": 10.7, "guest's moment, μB": 0.0, "relaxation volume, Å³": 25.2, "atoms around the guest (x y z from it, Å)": "N -0.01 -0.03 2.10; N 0.06 0.01 -2.12; N 2.17 -0.02 0.11; N 0.01 2.18 -0.13; N -0.01 -2.19 -0.14; N -2.20 -0.02 0.18; Ti -1.86 0.21 -1.82; Ti 2.04 2.04 -0.01; Al 2.03 -0.02 2.05; Ti 0.00 2.04 2.04; Ti -2.05 2.04 -0.01; Ti 2.06 -0.01 -2.05; Ti -0.02 -2.08 2.03; Ti 2.05 -2.08 -0.01; Ti -2.06 -2.08 0.00; Al -2.14 -0.01 2.11; Al 0.04 -2.14 -2.12; Al 0.02 2.14 -2.12", "strain energy of the fixed cell, eV": 0.48}}}, "run_times": ["r²SCAN relaxation of the perfect supercell, in our DFT code (128 atoms): 61 s on 16 vCPUs (AMD EPYC).", "r²SCAN single points at the full cutoff, on the fine mesh with a search for lower electronic states, and on the coarse mesh, in our DFT code, 3 runs (128 atoms): 516 to 1,482 s each on 16 vCPUs (AMD EPYC).", "single points in PBEsol, RPBE, optB86b-vdW, in our DFT code, 3 runs (128 atoms): 71 to 120 s each on 8 vCPUs (AMD EPYC).", "relaxations of a reference crystal or molecule in each functional, in our DFT code, 10 runs (1 to 8 atoms): 5 to 107 s each on 8 vCPUs (AMD EPYC, Intel Xeon).", "a search for single sites' forms with the learned potential PET-OMat-S 1.0, which only proposes structures, 2 runs (128 atoms): 86 to 107 s each on 4 vCPUs (AMD EPYC).", "r²SCAN relaxations of one site, in our DFT code, 2 runs (128 atoms): 141 to 155 s each on 8 vCPUs (AMD EPYC).", "a search for forms and paths with the learned potential PET-OMat-S 1.0, which only proposes structures, 2 runs (129 atoms): 2,368 to 4,811 s each on 8 vCPUs (Intel Xeon).", "a stretch of the search for the lowest path, which is many r²SCAN relaxations and elastic bands, in our DFT code, 12 runs (129 atoms): 3 to 5,070 s each on 16 vCPUs (AMD EPYC, AMD EPYC 9755, Intel Xeon).", "a search for forms and paths with the learned potential PET-MAD-S 1.6, which only proposes structures (129 atoms): 11,108 s on 8 vCPUs (AMD EPYC).", "a stretch of the search for the lowest path, which is many r²SCAN relaxations and elastic bands, in our DFT code (129 atoms): 2,542 s on one H100.", "r²SCAN single points at the full cutoff, on the fine mesh with a search for lower electronic states, and on the coarse mesh, in our DFT code, 3 runs (129 atoms): 34 to 67 s each on one H100.", "single points in PBEsol, RPBE, optB86b-vdW, in our DFT code (129 atoms): 34 s on one H100."]}